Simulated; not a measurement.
{"property": "how strain changes a point defect's energies", "host": "zinc-blende InP", "formula": "InP", "defect": "N on a site of P paired with P on a site of In", "symbol": "N_P–P_In", "method": "Plane-wave PAW DFT in our DFT code, in a supercell of 256 sites with one k-point away from Γ, Gaussian smearing of 0.01 eV and no symmetry, at 0 K and without vibrations, dispersion or spin–orbit coupling. Each charge starts from its own lowest site, structure and spin, which a search of many sites, rebonded shapes and random moves had found in r²SCAN and HSE06, without strain and with an older build. Other low shapes or spins were tried again here, and any that came lower was taken. HSE06 relaxed the atoms to 0.005 eV/Å without strain, and to 0.01 at each strain of the series. DD-r²SCAN and r²SCAN each moved the atoms again, without strain. Each method has its own lattice and elastic constants, and its cutoff's middle is 510 eV in HSE06, 570 eV in DD-r²SCAN and 570 eV in r²SCAN. DD-r²SCAN is a dielectric-dependent global hybrid on r²SCAN, whose 10.3% of exact exchange is the inverse of r²SCAN's optical permittivity. Each relaxed cell was searched for lower electronic states. A strained one starts from the unstrained structure and magnetic order, so another form may come lower under strain. Dipoles come from the stress less the perfect supercell's, averaged over the defect's own symmetry. Charged formation energies have Kumagai and Oba's correction, with r²SCAN's static permittivity and its slope in the strain. Their dipoles take the band edge's own slope, in place of the program's estimated offset.", "known_error": "Against measurements, and as a share of their mean size, HSE06 missed the volumes of 12 dopants in Si, Ge, GaAs and diamond by 20% on average, the pressure shifts of 16 levels in Si, Ge, GaAs and InP by 19%, and the traceless dipoles of 6 defects in Si and diamond by 26%, with every clear sign right. Most of those levels' shifts are largely the band's own. No other host was checked, and so no oxide or nitride.", "definitions": "Strain and stress are positive in tension. The conventional cell's a lies along x and its b in the plane of x and y, and tensors are listed as xx, yy, zz, yz, xz and xy. The elastic dipole is minus the formation energy's slope in the strain, with the atoms' chemical potentials fixed. The relaxation volume is that energy's slope in the pressure, where 1 Å³ is 6.24 meV/GPa. It's the crystal's change of volume at a fixed number of sites. An atom's listed neighbours are only its nearest, and may leave out bonds that are over about a tenth longer. A charged defect's values depend on where its electrons go, and have the Fermi level tied to the valence band's top unless they name the conduction band. Where a strain splits either edge, dipoles and slopes take its mean, while the series takes the highest valence state and the lowest conduction one. Under biaxial strain the crystal is a film on the named plane with a free face, and under uniaxial stress a bar along the named direction with free sides, both by linear elasticity. Slopes are for the printed orientation under each equivalent plane or direction. The series takes at each sign the one that lowers the energy most, as if the defect could turn. Each charge is oriented and turned by itself, so the difference of two charges' printed slopes needn't be a level's.", "notes": ["At the charge +2: In the search this pair lay above its separated parts at every Fermi level, so it isn't bound, and would last only while they can't move."], "host_crystal": {"space_group": "F-43m", "a_b_c_Å": {"HSE06": [5.902, 5.902, 5.902], "DD-r²SCAN": [5.892, 5.892, 5.892], "r²SCAN": [5.907, 5.907, 5.907]}, "volume_per_atom_Å3": {"HSE06": 25.7, "DD-r²SCAN": 25.57, "r²SCAN": 25.76}, "bulk_modulus_GPa": {"HSE06": 69, "DD-r²SCAN": 71, "r²SCAN": 68}, "elastic_constants_in_HSE06_GPa": {"C11": 100, "C12": 54, "C44": 47}, "band_gap_eV": {"HSE06": 1.36, "DD-r²SCAN": 1.53, "r²SCAN": 1.03}, "gap_under_pressure_meV_per_GPa": {"HSE06": 88.6, "DD-r²SCAN": 87.6, "r²SCAN": 85.4}, "dipole_to_add_per_unit_charge_for_the_conduction_band_in_HSE06_eV": [6.1, 6.1, 6.1, 0.0, 0.0, 0.0]}, "states": [{"charge": 2, "net_spin_μB": 0, "structure_in_HSE06": {"point_group_within_0.04_Å": "m", "in_words": "One N has 1 P at 1.62 Å, and lies 0.70 Å from a site of P, which in the perfect crystal has 4 neighbours at a mean 2.56 Å. One P has 1 N at 1.62 Å and 3 P at 2.28 to 2.32 Å, and lies 0.35 Å from a site of In, which in the perfect crystal has 4 neighbours at a mean 2.56 Å. The host's other largest moves are In by 0.44 Å, P by 0.43 Å, P by 0.43 Å and In by 0.35 Å.", "nearest_atoms_Å": ["N 0.43 0.53 -0.43", "P -0.43 -0.53 0.43", "P -1.87 0.50 1.87", "P 0.74 -2.01 1.78", "P -1.78 -2.01 -0.74", "In 2.13 1.89 0.53", "In 2.66 -1.07 -2.66"]}, "Bader_charges_and_volumes_in_HSE06": "N -1.81 e and 20.9 Å³; P +1.16 e and 14.2 Å³; the perfect host's In +0.99 e and 21.4 Å³; the perfect host's P -0.99 e and 30.0 Å³", "elastic_dipole_eV": {"HSE06": [-11.0, -14.3, -11.0, 2.3, -3.3, -2.3], "DD-r²SCAN": [-11.5, -14.6, -11.5, 2.1, -3.0, -2.1], "r²SCAN": [-10.9, -13.9, -10.9, 1.9, -2.8, -1.9]}, "relaxation_volume_Å3": {"HSE06": -28.0, "DD-r²SCAN": -28.3, "r²SCAN": -28.0}, "relaxation_volume_with_the_Fermi_level_at_the_conduction_band_Å3": {"HSE06": 0.4, "DD-r²SCAN": -0.2, "r²SCAN": -0.6}, "slopes_of_the_formation_energy": {"meV_per_%_of_biaxial_strain": {"(0 0 1), (1 0 0)": {"HSE06": 135, "DD-r²SCAN": 136, "r²SCAN": 129}, "(0 1 0)": {"HSE06": 67, "DD-r²SCAN": 70, "r²SCAN": 68}}, "meV_per_%_of_strain_under_uniaxial_stress": {"[1 1 0], [0 1 -1]": {"HSE06": 90, "DD-r²SCAN": 88, "r²SCAN": 83}, "[1 -1 0], [0 1 1]": {"HSE06": 44, "DD-r²SCAN": 46, "r²SCAN": 45}, "[1 0 -1]": {"HSE06": 0, "DD-r²SCAN": 5, "r²SCAN": 6}, "[1 0 1]": {"HSE06": 67, "DD-r²SCAN": 65, "r²SCAN": 62}}}}, {"charge": 0, "net_spin_μB": 0, "structure_in_HSE06": {"point_group_within_0.04_Å": "3m", "in_words": "One N has 3 In at 2.09 Å, and lies 0.57 Å from a site of P, which in the perfect crystal has 4 neighbours at a mean 2.56 Å. One P has 3 P at 2.27 Å, and lies on a site of In, which in the perfect crystal has 4 neighbours at a mean 2.56 Å. The host's other largest moves are In by 0.35 Å, In by 0.35 Å, In by 0.35 Å and P by 0.30 Å.", "nearest_atoms_Å": ["P 0.93 -0.93 -0.93", "N -0.93 0.93 0.93", "In -1.96 1.96 -0.57", "In 0.57 1.96 1.96", "In -1.96 -0.57 1.96", "P -0.32 -2.27 -2.27", "P 2.27 0.32 -2.27", "P 2.27 -2.27 0.32"]}, "Bader_charges_and_volumes_in_HSE06": "N -1.48 e and 18.9 Å³; P +0.11 e and 23.3 Å³", "elastic_dipole_eV": {"HSE06": [-11.9, -11.9, -11.9, 6.5, -6.5, -6.5], "DD-r²SCAN": [-12.1, -12.1, -12.1, 6.4, -6.4, -6.4], "r²SCAN": [-11.7, -11.7, -11.7, 6.2, -6.2, -6.2]}, "relaxation_volume_Å3": {"HSE06": -27.6, "DD-r²SCAN": -27.2, "r²SCAN": -27.4}, "slopes_of_the_formation_energy": {"meV_per_%_of_biaxial_strain": {"(0 0 1), (0 1 0), (1 0 0)": {"HSE06": 111, "DD-r²SCAN": 110, "r²SCAN": 106}}, "meV_per_%_of_strain_under_uniaxial_stress": {"[1 1 0], [0 1 -1], [1 0 1]": {"HSE06": 121, "DD-r²SCAN": 119, "r²SCAN": 115}, "[1 -1 0], [1 0 -1], [0 1 1]": {"HSE06": -11, "DD-r²SCAN": -11, "r²SCAN": -10}}}}], "levels": [{"transition": "(+2/0)", "above_the_valence_band_eV": {"HSE06": 0.63, "DD-r²SCAN": 0.62, "r²SCAN": 0.38}, "growth_of_its_distance_from_the_valence_band_meV_per_GPa": {"HSE06": 1, "DD-r²SCAN": 3, "r²SCAN": 2}, "growth_of_its_distance_from_the_conduction_band_meV_per_GPa": {"HSE06": 87, "DD-r²SCAN": 84, "r²SCAN": 84}}], "agreement_of_the_methods": "Each of the defect's volumes and slopes has 3 methods. Of the 11 that aren't close to zero, they agree on every sign, and their range is a median 5% of the largest size. They agree on the order of the charges' volumes. With r²SCAN in VASP at 600 eV, on the same lattice, elastic constants and k-points, the relaxation volume of the charge 0 is -27.6 Å³ against -27.4, which differs by 1% of the host's volume per atom. Its dipole's components change by up to 0.1 eV and its principal values by 0.1, of at most 17.8.", "series_in_HSE06": {"hydrostatic_pressure": {"volume_change_%": [-1.5, 0.0, 1.5], "pressure_GPa": [1.08, 0.0, -1.0], "band_gap_eV": [1.456, 1.364, 1.272], "charge_+2": {"change_in_formation_energy_meV": [-189, 0, 172], "the_same_at_the_conduction_band_meV": [-5, 0, -12], "mean_distance_from_N_to_its_1_nearest_P_Å": [1.625, 1.622, 1.619], "mean_distance_from_P_to_its_1_nearest_N_Å": [1.625, 1.622, 1.619]}, "charge_0": {"change_in_formation_energy_meV": [-185, 0, 173], "mean_distance_from_N_to_its_3_nearest_In_Å": [2.085, 2.091, 2.097], "mean_distance_from_P_to_its_3_nearest_P_Å": [2.257, 2.265, 2.274]}, "(+2/0)_above_the_valence_band_eV": [0.631, 0.629, 0.629]}, "biaxial_strain_on_(0 0 1)_unless_another_is_named": {"strain_%": [-2.0, -1.0, 0.0, 1.0, 2.0], "stress_GPa": [-2.05, -0.99, 0.0, 0.94, 1.82], "volume_change_per_unit_strain": 0.93, "band_gap_eV": [1.398, 1.384, 1.364, 1.24, 1.119], "rise_of_the_valence_top_beyond_its_mean_slope_meV": [75, 36, 0, 66, 127], "what_spin–orbit_coupling_would_add_to_that_rise_meV": [-3, -2, 0, -21, -28], "charge_+2": {"plane": ["(0 0 1)", "(0 0 1)", null, "(0 1 0)", "(0 1 0)"], "change_in_formation_energy_meV": [-150, -71, 0, 190, 359], "the_same_at_the_conduction_band_meV": [-82, -31, 0, -58, -131], "mean_distance_from_N_to_its_1_nearest_P_Å": [1.623, 1.623, 1.622, 1.619, 1.617], "mean_distance_from_P_to_its_1_nearest_N_Å": [1.623, 1.623, 1.622, 1.619, 1.617]}, "charge_0": {"change_in_formation_energy_meV": [-250, -118, 0, 105, 198], "mean_distance_from_N_to_its_3_nearest_In_Å": [2.084, 2.088, 2.091, 2.095, 2.099], "mean_distance_from_P_to_its_3_nearest_P_Å": [2.255, 2.26, 2.265, 2.271, 2.276]}, "(+2/0)_above_the_valence_band_eV": [0.579, 0.605, 0.629, 0.586, 0.548]}, "uniaxial_stress_along_[1 1 0]_unless_another_is_named": {"strain_%": [-1.0, 0.0, 1.0], "stress_GPa": [-0.97, 0.0, 0.94], "volume_change_per_unit_strain": 0.46, "band_gap_eV": [1.339, 1.364, 1.302], "rise_of_the_valence_top_beyond_its_mean_slope_meV": [51, 0, 32], "what_spin–orbit_coupling_would_add_to_that_rise_meV": [-18, 0, -8], "charge_+2": {"direction": ["[1 1 0]", null, "[1 0 -1]"], "change_in_formation_energy_meV": [10, 0, 58], "the_same_at_the_conduction_band_meV": [-40, 0, -67], "mean_distance_from_N_to_its_1_nearest_P_Å": [1.621, 1.622, 1.619], "mean_distance_from_P_to_its_1_nearest_N_Å": [1.621, 1.622, 1.619]}, "charge_0": {"direction": ["[1 1 0]", null, "[1 -1 0]"], "change_in_formation_energy_meV": [-122, 0, -15], "mean_distance_from_N_to_its_3_nearest_In_Å": [2.088, 2.091, 2.092], "mean_distance_from_P_to_its_3_nearest_P_Å": [2.261, 2.265, 2.266]}, "(+2/0)_above_the_valence_band_eV": [0.563, 0.629, 0.593]}}, "run_times": ["r²SCAN relaxation and search for lower states of the perfect supercell, in our DFT code (256 atoms): 238 s on 32 vCPUs (AMD EPYC).", "r²SCAN relaxation, in our DFT code, 4 runs (256 atoms): 265 to 665 s each on 16 vCPUs (AMD EPYC, Intel Xeon).", "HSE06 relaxation and search for lower states of the perfect supercell, in our DFT code (256 atoms): 87 s on one H200.", "HSE06 relaxation and search for lower states, in our DFT code, 2 runs (256 atoms): 113 to 117 s each on one H100.", "HSE06 relaxations and searches for lower states under strain of the perfect supercell, in our DFT code, 5 runs (256 atoms): 165 to 314 s each on one H200.", "HSE06 relaxations and searches for lower states under strain of the perfect supercell, in our DFT code (256 atoms): 186 s on one H100.", "HSE06 relaxations and searches for lower states under strain, in our DFT code, 2 runs (256 atoms): 836 to 837 s each on one H100.", "DD-r²SCAN relaxation and search for lower states of the perfect supercell, in our DFT code (256 atoms): 119 s on one H200.", "DD-r²SCAN relaxation and search for lower states, in our DFT code, 2 runs (256 atoms): 145 to 148 s each on one H100.", "r²SCAN relaxation and search for lower states, in our DFT code, 2 runs (256 atoms): 482 to 511 s each on 32 vCPUs (AMD EPYC 9755)."]}